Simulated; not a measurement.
{"series": "Diffusion of Ge along grain boundaries of Ru (hcp)", "what_changes": "the boundary", "about": "These values are gathered from the members' own records, and the series may have further members that aren't given here. A pair of members is compared in the methods that have both. The methods disagree on it if two put it in opposite orders, each by more than any stated margin, and it's otherwise too close to tell if one is within that margin. Signs are counted likewise. A percentage is null where the mean size is within the margin. Agreement between methods doesn't show that they're right.", "quantities": [{"quantity": "activation energy in the easiest direction, in eV", "methods_and_checks": ["r²SCAN forms and saddles in the DFT code, from a learned potential's search, with the other methods as single points on those structures, scaled to their own lattices. They're at 0 K, with one defect in a small periodic cell. Each activation energy counts from the lowest state in its own cell, so a boundary that binds the mover can have a higher one than the crystal and still carry more. H, B, C, N and O were made to travel only as interstitials. This sort missed its lab check, of activation energies in metals. Differences between guests in one metal were off by 0.41 eV, or 148% of their measured size. Differences between metals' self-diffusion were off by 0.50 eV, or 54% of their measured size. Most guests' measurements are of the triple product, which includes segregation, and were compared with the route's top over the guest in the perfect crystal. The median of three of our higher-energy boundaries stood for a polycrystal. Each was taken in its easiest direction, though a real polycrystal needs the harder ones too."], "members": [{"member": "(10-11)[1-210] symmetric tilt boundary", "r²SCAN": 3.75, "PBEsol": 4.01, "RPBE": 3.51}, {"member": "(11-22)[1-100] symmetric tilt boundary", "r²SCAN": 3.52, "PBEsol": 3.75, "RPBE": 3.28}, {"member": "(10-12)[1-210] symmetric tilt boundary", "r²SCAN": 3.41, "PBEsol": 3.61, "RPBE": 3.16}, {"member": "(11-21)[1-100] symmetric tilt boundary", "r²SCAN": 3.09, "PBEsol": 3.28, "RPBE": 2.88}, {"member": "Σ7 (21-30)[0001] symmetric tilt boundary", "note": "For Ge as an interstitial, or on a site beside an interstitial Ru atom, at the boundary: in this narrow cell it can travel through its periodic image, by a closed row of displaced atoms or by leaving a part of itself behind, which is no lone defect's route. Such forms, and the hops whose proposed paths do so, were set aside. ", "r²SCAN": 2.27, "PBEsol": 2.49, "RPBE": 2.15}], "agreement": {"margin": 0.05, "all methods": {"on_each_member's_sign": {"agree": 5, "disagree": 0}, "on_each_pair's_order": {"agree": 10, "disagree": 0}}, "PBEsol against r²SCAN": {"on_each_member's_sign": {"agree": 5, "disagree": 0}, "on_each_pair's_order": {"agree": 10, "disagree": 0}, "mean_difference": 0.22, "mean_absolute_difference_as_percent_of_the_mean_size": 6.9, "mean_absolute_difference_in_changes_between_members_as_percent_of_their_mean_size": 5.0}, "RPBE against r²SCAN": {"on_each_member's_sign": {"agree": 5, "disagree": 0}, "on_each_pair's_order": {"agree": 10, "disagree": 0}, "mean_difference": -0.212, "mean_absolute_difference_as_percent_of_the_mean_size": 6.6, "mean_absolute_difference_in_changes_between_members_as_percent_of_their_mean_size": 8.6}}}, {"quantity": "segregation energy of the lowest state, in eV (negative where it's bound)", "methods_and_checks": ["r²SCAN forms and saddles in the DFT code, from a learned potential's search, with the other methods as single points on those structures, scaled to their own lattices. They're at 0 K, with one defect in a small periodic cell. Each activation energy counts from the lowest state in its own cell, so a boundary that binds the mover can have a higher one than the crystal and still carry more. H, B, C, N and O were made to travel only as interstitials. This sort missed its lab check, of activation energies in metals. Differences between guests in one metal were off by 0.41 eV, or 148% of their measured size. Differences between metals' self-diffusion were off by 0.50 eV, or 54% of their measured size. Most guests' measurements are of the triple product, which includes segregation, and were compared with the route's top over the guest in the perfect crystal. The median of three of our higher-energy boundaries stood for a polycrystal. Each was taken in its easiest direction, though a real polycrystal needs the harder ones too."], "members": [{"member": "(10-11)[1-210] symmetric tilt boundary", "r²SCAN": -0.71, "PBEsol": -0.72, "RPBE": -0.64}, {"member": "(11-22)[1-100] symmetric tilt boundary", "r²SCAN": -0.36, "PBEsol": -0.38, "RPBE": -0.34}, {"member": "(10-12)[1-210] symmetric tilt boundary", "r²SCAN": -0.83, "PBEsol": -0.85, "RPBE": -0.75}, {"member": "(11-21)[1-100] symmetric tilt boundary", "r²SCAN": -0.71, "PBEsol": -0.73, "RPBE": -0.66}, {"member": "Σ7 (21-30)[0001] symmetric tilt boundary", "note": "For Ge as an interstitial, or on a site beside an interstitial Ru atom, at the boundary: in this narrow cell it can travel through its periodic image, by a closed row of displaced atoms or by leaving a part of itself behind, which is no lone defect's route. Such forms, and the hops whose proposed paths do so, were set aside. ", "r²SCAN": -1.22, "PBEsol": -1.27, "RPBE": -1.13}], "agreement": {"margin": 0.05, "all methods": {"on_each_member's_sign": {"agree": 5, "disagree": 0}, "on_each_pair's_order": {"agree": 9, "disagree": 0, "too_close_to_tell": 1}}, "PBEsol against r²SCAN": {"on_each_member's_sign": {"agree": 5, "disagree": 0}, "on_each_pair's_order": {"agree": 9, "disagree": 0, "too_close_to_tell": 1}, "mean_difference": -0.024, "mean_absolute_difference_as_percent_of_the_mean_size": 3.1, "mean_absolute_difference_in_changes_between_members_as_percent_of_their_mean_size": 4.3}, "RPBE against r²SCAN": {"on_each_member's_sign": {"agree": 5, "disagree": 0}, "on_each_pair's_order": {"agree": 9, "disagree": 0, "too_close_to_tell": 1}, "mean_difference": 0.062, "mean_absolute_difference_as_percent_of_the_mean_size": 8.1, "mean_absolute_difference_in_changes_between_members_as_percent_of_their_mean_size": 9.2}}}, {"quantity": "activation energy in the easiest direction less the perfect crystal's, in eV", "methods_and_checks": ["r²SCAN forms and saddles in the DFT code, from a learned potential's search, with the other methods as single points on those structures, scaled to their own lattices. They're at 0 K, with one defect in a small periodic cell. Each activation energy counts from the lowest state in its own cell, so a boundary that binds the mover can have a higher one than the crystal and still carry more. H, B, C, N and O were made to travel only as interstitials. This sort missed its lab check, of activation energies in metals. Differences between guests in one metal were off by 0.41 eV, or 148% of their measured size. Differences between metals' self-diffusion were off by 0.50 eV, or 54% of their measured size. Most guests' measurements are of the triple product, which includes segregation, and were compared with the route's top over the guest in the perfect crystal. The median of three of our higher-energy boundaries stood for a polycrystal. Each was taken in its easiest direction, though a real polycrystal needs the harder ones too."], "members": [{"member": "(10-11)[1-210] symmetric tilt boundary", "r²SCAN": -0.7, "PBEsol": -0.73, "RPBE": -0.65}, {"member": "(11-22)[1-100] symmetric tilt boundary", "r²SCAN": -0.93, "PBEsol": -0.99, "RPBE": -0.88}, {"member": "(10-12)[1-210] symmetric tilt boundary", "r²SCAN": -1.05, "PBEsol": -1.14, "RPBE": -1.0}, {"member": "(11-21)[1-100] symmetric tilt boundary", "r²SCAN": -1.36, "PBEsol": -1.46, "RPBE": -1.28}, {"member": "Σ7 (21-30)[0001] symmetric tilt boundary", "note": "For Ge as an interstitial, or on a site beside an interstitial Ru atom, at the boundary: in this narrow cell it can travel through its periodic image, by a closed row of displaced atoms or by leaving a part of itself behind, which is no lone defect's route. Such forms, and the hops whose proposed paths do so, were set aside. ", "r²SCAN": -2.18, "PBEsol": -2.25, "RPBE": -2.01}], "agreement": {"margin": 0.05, "all methods": {"on_each_member's_sign": {"agree": 5, "disagree": 0}, "on_each_pair's_order": {"agree": 10, "disagree": 0}}, "PBEsol against r²SCAN": {"on_each_member's_sign": {"agree": 5, "disagree": 0}, "on_each_pair's_order": {"agree": 10, "disagree": 0}, "mean_difference": -0.07, "mean_absolute_difference_as_percent_of_the_mean_size": 5.6, "mean_absolute_difference_in_changes_between_members_as_percent_of_their_mean_size": 5.0}, "RPBE against r²SCAN": {"on_each_member's_sign": {"agree": 5, "disagree": 0}, "on_each_pair's_order": {"agree": 10, "disagree": 0}, "mean_difference": 0.08, "mean_absolute_difference_as_percent_of_the_mean_size": 6.4, "mean_absolute_difference_in_changes_between_members_as_percent_of_their_mean_size": 8.0}}}, {"quantity": "activation energy of that mover's dilute flux in the easiest direction less the perfect crystal's, in eV (with the segregation energy counted)", "methods_and_checks": ["r²SCAN forms and saddles in the DFT code, from a learned potential's search, with the other methods as single points on those structures, scaled to their own lattices. They're at 0 K, with one defect in a small periodic cell. Each activation energy counts from the lowest state in its own cell, so a boundary that binds the mover can have a higher one than the crystal and still carry more. H, B, C, N and O were made to travel only as interstitials. This sort missed its lab check, of activation energies in metals. Differences between guests in one metal were off by 0.41 eV, or 148% of their measured size. Differences between metals' self-diffusion were off by 0.50 eV, or 54% of their measured size. Most guests' measurements are of the triple product, which includes segregation, and were compared with the route's top over the guest in the perfect crystal. The median of three of our higher-energy boundaries stood for a polycrystal. Each was taken in its easiest direction, though a real polycrystal needs the harder ones too."], "members": [{"member": "(10-11)[1-210] symmetric tilt boundary", "r²SCAN": -1.41, "PBEsol": -1.45, "RPBE": -1.29}, {"member": "(11-22)[1-100] symmetric tilt boundary", "r²SCAN": -1.29, "PBEsol": -1.37, "RPBE": -1.22}, {"member": "(10-12)[1-210] symmetric tilt boundary", "r²SCAN": -1.87, "PBEsol": -1.98, "RPBE": -1.75}, {"member": "(11-21)[1-100] symmetric tilt boundary", "r²SCAN": -2.08, "PBEsol": -2.19, "RPBE": -1.94}, {"member": "Σ7 (21-30)[0001] symmetric tilt boundary", "note": "For Ge as an interstitial, or on a site beside an interstitial Ru atom, at the boundary: in this narrow cell it can travel through its periodic image, by a closed row of displaced atoms or by leaving a part of itself behind, which is no lone defect's route. Such forms, and the hops whose proposed paths do so, were set aside. ", "r²SCAN": -3.4, "PBEsol": -3.53, "RPBE": -3.15}], "agreement": {"margin": 0.05, "all methods": {"on_each_member's_sign": {"agree": 5, "disagree": 0}, "on_each_pair's_order": {"agree": 10, "disagree": 0}}, "PBEsol against r²SCAN": {"on_each_member's_sign": {"agree": 5, "disagree": 0}, "on_each_pair's_order": {"agree": 10, "disagree": 0}, "mean_difference": -0.094, "mean_absolute_difference_as_percent_of_the_mean_size": 4.7, "mean_absolute_difference_in_changes_between_members_as_percent_of_their_mean_size": 4.3}, "RPBE against r²SCAN": {"on_each_member's_sign": {"agree": 5, "disagree": 0}, "on_each_pair's_order": {"agree": 10, "disagree": 0}, "mean_difference": 0.14, "mean_absolute_difference_as_percent_of_the_mean_size": 7.0, "mean_absolute_difference_in_changes_between_members_as_percent_of_their_mean_size": 7.8}}}]}